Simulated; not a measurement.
{"formula": "Ba2Bi2O7", "space_group": "Imma", "property": "surface energy and band edges", "of": {"face": "(1 1 0)", "terminations": ["O, with O at 0.47 Å and O at 0.95 Å beneath it as cut", "2 O, with Ba2Bi2 at 0.57 Å beneath it as cut"]}, "method": {"name": "r²SCAN on a slab", "program": "dft"}, "notes": ["The cut breaks 12.6 Ba–O (2.67 to 3.02 Å) and 5.4 Bi–O (2.11 to 2.17 Å) bonds per nm², for the two new faces together.", "The slab's two sides differ, so its energy and stress are their means, and any pair of numbers is in the order of the terminations.", "The slab is bare and stoichiometric. A learned potential (PET-OMat) chose its cut.", "The values leave out spin–orbit coupling."], "caution": "Some of these results are doubtful; see the notes after them.", "values": {"mean_surface_energy_J_per_m2": null, "ionisation_energy_eV": null, "electron_affinity_eV": null}, "structure": {"cell": {"a": 8.011, "b": 11.038, "c": 8.175}, "sites": [["Ba", "4a", 0, 0, 0], ["Ba", "4c", 0.25, 0.25, 0.25], ["Bi", "4b", 0, 0, 0.5], ["Bi", "4d", 0.25, 0.25, 0.75], ["O", "4e", 0, 0.25, 0.8512], ["O", "8h", 0, 0.0915, 0.2851], ["O", "16j", 0.204, 0.1192, 0.5673]], "relaxed_in": "r²SCAN", "starting_structure": "a guess, made by putting other elements into another crystal's structure, and relaxing or resizing it with learned potentials", "slab": {"atoms": 66, "thickness_A": 19.5, "surface_cell": {"a": 7.95, "b": 7.95, "gamma": 61.9}}}, "ground_state": {"method": "r²SCAN", "program": "dft", "energy_above_hull_meV_per_atom": 0, "magnetic_order": "none"}, "notes_on_the_results": {"notes": ["As cut, the slab seems to have an electric field inside, from a polar cut or from charge that passes between its sides, and it wasn't relaxed. Another termination of this face needn't have one. Such a field tilts a slab's levels, and makes its energy depend on its thickness. So its figures are unreliable, and none is given as a value.", "The remaining notes are on the crystal's structure and ground state.", "At its size, the gap in r²SCAN is typically 20 to 40% too narrow, by our tests, and can be under half the real one."], "on_the_method": {"known_error": "None applies, since it gives no value."}}, "run_times": {"this_property": ["The learned potential PET-OMat, first guess at the structure, which DFT may not use (22 atoms): 13 s on 4 vCPUs (Intel Xeon).", "The learned potential PET-OMat, screening and relaxations of candidate slabs, 5 runs (at most 128 atoms): from 92 s (1 face) to 9.1 min (12 faces) on 16 vCPUs, summing to 18 min.", "r²SCAN single point, 25 runs: from 32 s (44 atoms, 48 k-points) to 12 min (132 atoms, 28 k-points, cell with vacuum) on 16 vCPUs (AMD EPYC), summing to 84 min.", "r²SCAN single point, 5 runs (22 atoms): from 31 s (96 k-points) to 46 s (108 k-points) on 4 vCPUs (AMD EPYC), summing to 3.1 min.", "r²SCAN relaxation in a fixed cell, 3 runs (cell with vacuum): from 66 s (66 atoms, 6 k-points, 7 steps) to 8.5 min (110 atoms, 20 k-points, 9 steps) on 16 vCPUs, summing to 13 min.", "r²SCAN single point with band energies (110 atoms, 35 k-points, bands at 14 k-points, cell with vacuum): 6.8 min on 16 vCPUs (AMD EPYC).", "r²SCAN single point with band energies, 2 runs (22 atoms, bands at 1 k-point): 16 s (48 k-points) and 22 s (4×4×4 k-mesh) on 4 vCPUs (AMD EPYC).", "HSE06 single point with band energies (22 atoms, 48 k-points, bands at 3 k-points): 60 s on 16 vCPUs (AMD EPYC).", "Together these used 33 vCPU-hours.", "These runs were for 8 cuts of its faces together."]}}